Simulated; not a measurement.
{"formula": "La2ZnS4", "space_group": "Pnma", "property": "band gap", "method": {"name": "HSE06, without phonons or spin–orbit coupling, but for the values that name the coupling", "program": "dft", "known_error": "In our tests on 150 semiconductors to which it gave 1 to 4 eV, HSE06 missed the measured gap by 0.3 eV on average, and was up to about 1 eV too narrow in ionic ones."}, "structure": {"cell": {"a": 14.112, "b": 8.438, "c": 6.4}, "sites": [["La", "4a", 0, 0, 0], ["La", "4c", 0.229, 0.25, 0.4829], ["Zn", "4c", 0.4051, 0.25, 0.9066], ["S", "4c", 0.0616, 0.25, 0.7329], ["S", "4c", 0.4101, 0.25, 0.2645], ["S", "8d", 0.1693, 0.5291, 0.2515]], "relaxed_in": "r²SCAN+rVV10", "starting_structure": "a guess, made by putting other elements into another crystal's structure, and relaxing or resizing it with learned potentials"}, "values": {"band_gap_eV": 3.58, "gap_type": "direct", "valence_top_at": "Γ", "conduction_bottom_at": "Γ", "least_direct_gap_eV": 3.58, "band_gap_with_spin_orbit_eV": 3.56}, "ground_state": {"method": "r²SCAN+rVV10", "program": "dft", "energy_above_hull_meV_per_atom": 95, "band_gap_eV": 3.01, "magnetic_order": "none"}, "notes_on_the_results": {"notes": ["The gap with spin–orbit coupling is HSE06's, less the 0.02 eV that the coupling takes from the gap in r²SCAN on this structure."]}, "run_times": {"this_property": ["HSE06 single point with band energies (28 atoms, 8 k-points, bands at 6 k-points): 25 s on 32 vCPUs (AMD EPYC).", "r²SCAN single point (28 atoms, 18 k-points): 21 s on 4 vCPUs (AMD EPYC).", "r²SCAN single point (28 atoms, 48 k-points): 13 s on 16 vCPUs (AMD EPYC).", "r²SCAN single point with band energies, 3 runs (28 atoms, 18 k-points): from 14 s (bands at 12 k-points) to 49 s (bands at 80 k-points) on 16 vCPUs (AMD EPYC), summing to 83 s.", "r²SCAN+SOC single point with band energies (28 atoms, 18 k-points, with a search for the band edges over many further k-points): 57 s on 16 vCPUs (AMD EPYC).", "Together these used 56 vCPU-minutes.", "Of these, the runs added for a study of the band edges with spin–orbit coupling (methods run: r²SCAN, r²SCAN+SOC) used 42 vCPU-minutes.", "A calculation may also rest on runs that weren't added for it."]}}